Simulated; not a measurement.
{"material": "I4/mmm ZrAl₃(101) on R-3m RbErS₂(10-14)", "family": "metals on semiconductors and insulators", "design": {"substrate": "RbErS2", "film": "ZrAl3", "fit": 1}, "method": "One abrupt interface between two stoichiometric slabs in vacuum, at 0 K, with the film strained to the substrate. Indices are on the axes of each space group's standard setting. Each crystal was relaxed beforehand in r²SCAN+rVV10 in VASP. The learned potential PET-MAD ranked its faces and endings, and with D3 chose the arrangement, and but for magnetic metals and some other magnets set the film's thinning and inner displacements and each slab's far face, which DFT holds as they are. r²SCAN+rVV10 in our DFT code (PAW, 480 eV, dipole correction) relaxed up to 6 Å on each side of the interface, and the same atoms of each slab alone, for up to three pairs of endings. The values are those of the pair with the highest work of separation less the cost of its two cuts, which is the potential's less what the bare slabs gain in DFT. Band edges are those of the unstrained bulk crystals in HSE06, plus any spin–orbit shift from r²SCAN in VASP, lined up by the atoms' potentials in each slab's middle, and followed to the interface along any field there.", "check_against_measurements": {"summary": "The barriers were compared with published measurements on 249 pairs, whatever face was measured and with a pair's two barriers related by its measured gap, and were 0.45 eV off for electrons and 0.53 for holes (root mean square), with the largest misses on wide gaps. Their differences between two substrates under one metal beat predicting none, though for electrons only narrowly without the gaps of over 5 eV, but those between two metals on one substrate didn't: they were 0.44 eV off against 0.38, though 70% of those measured at 0.2 eV or more had the right sign. The works were compared with those of 62 pairs, mostly from liquid drops on ceramics or glass and then raised by 28% (the median by which the solid metals' calculated surface energies exceed their liquids' measured surface tensions), and were 0.76 J/m² too high on average, most of all on nitrides, SiC and diamond, and their differences were worse than predicting none (1.04 against 0.54 J/m²). The dipole is unchecked. Where two metals' barriers were calculated to differ by 0.65 eV or more, the measured difference was typically a third of that, so a ranking of metals is the calculation's, and may not hold in real contacts. The 25 electron barriers that were calculated at 0.6 eV or less, with 1.5 eV or more for holes, were 0.5 eV too low on average. About a fifth of the library was added after this comparison: most of its magnets, ordered alloys and semimetals, every crystal of over 24 atoms, and those with Pr, Nd or a noble gas. Eleven electron barriers with those metals, seven of them Cr's, were then 0.77 eV off, or 0.43 without Cr on BN, which was 2.2 eV too low. Three more were stopped unfinished.", "properties": {"electron barrier": {"bar": "missed, with an error in a change of substrate of 0.63 eV, against a bar of 0.40 and 1.31 for predicting no change", "least_change_taken_as_resolved": "0.65 eV"}, "hole barrier": {"bar": "missed, with an error in a change of substrate of 0.80 eV, against a bar of 0.40 and 1.71 for predicting no change", "least_change_taken_as_resolved": "0.8 eV"}}, "failed": {"a barrier's change between two metals on one substrate": "an error of 0.44 eV, against a bar of 0.40 and 0.38 for predicting no change", "work of separation": "an error in a change of 1.04 J/m², against a bar of 0.45 and 0.54 for predicting no change"}}, "known_limit": "Against measurements of liquid metals on crystals with a gap, this method's works of separation did worse than predicting no change. They are those of ideal, clean faces, and can be many times the measured ones, above all on diamond, SiC and nitrides. Where our DFT code holds a lanthanide's 4f shell in the core, it uses pslibrary's PAW files with an added f projector. That projector was set by agreement with VASP, so a repeat in VASP isn't wholly independent.", "warnings": ["The 4f electrons of Er are held in the core, as for a trivalent atom, by pslibrary's PAW files with an added f projector that was set by agreement with VASP.", "Nothing tests how far the two crystals would react in time, or whether this interface could be grown. Other faces, endings or oxygen contents can give very different values."], "substrate": {"formula": "RbErS2", "space_group": "R-3m", "lattice_lengths_A": [3.999, 3.999, 22.825], "face": "(10-14)", "cells_in_the_ending": 1, "outer_planes_before_relaxing": "RbErS, S at 0.5 Å, RbErS at 3.1 Å", "on_the_relaxed_bare_face": "each element's outermost atom lies at a depth of 0.0 Å for Rb, 0.1 Å for S and 0.5 Å for Er", "hse06_gap_eV": 3.16, "r2scan_rvv10_gap_without_spin_orbit_coupling_eV": 2.63, "spin_orbit_coupling_included": true, "bare_ionisation_energy_eV": 5.12, "bare_electron_affinity_eV": 1.96}, "film": {"formula": "ZrAl3", "space_group": "I4/mmm", "lattice_lengths_A": [3.994, 3.994, 17.179], "face": "(101)", "cells_in_the_ending": 1, "outer_planes_before_relaxing": "Al, Al at 0.5 Å, Zr at 1.0 Å, Al at 1.5 Å", "on_the_relaxed_bare_face": "each element's outermost atom lies at a depth of 0.0 Å for Al and 0.9 Å for Zr", "note": "The lattice lengths are the unstrained crystal's, and the bare levels the strained film's.", "bare_work_function_eV": 4.17}, "fit": "2 cells of ZrAl₃(101) on 2 of RbErS₂(10-14), with [010] along [1-210], in 71.2 Å² and 104 atoms; the film is strained by +0.9% and +0.1% in the plane and −0.1% along its normal", "values": {"electron_barrier_eV": 0.73, "hole_barrier_eV": 2.43, "work_of_separation_J_per_m2": 1.02, "shortest_distance_across_A": 2.43, "interface_dipole_eV": 1.48}, "standard_errors": {}, "definitions": {"electron_barrier_eV": "The substrate's conduction edge less the Fermi level.", "hole_barrier_eV": "The Fermi level less the substrate's valence edge.", "work_of_separation_J_per_m2": "The energy to part the interface into two relaxed slabs, with the film still strained.", "shortest_distance_across_A": "The shortest distance between an atom of the substrate and one of the film.", "interface_dipole_eV": "How far joining raises the film's levels against the substrate's, from where a common vacuum level puts them."}, "search": ["the learned potential PET-MAD, with D3's dispersion, relaxed 48 placings of 3 pairs of endings, and has a work of separation of 1.06 J/m² for this one", "RbErS₂ ends, before relaxing and in one cell of its face, in RbErS, S at 0.5 Å, RbErS at 3.1 Å", "ZrAl₃ ends, before relaxing and in one cell of its face, in Al, Al at 0.5 Å, Zr at 1.0 Å, Al at 1.5 Å", "the potential has no spin, and was given Y in place of Er"], "other_endings": ["in the same DFT with ZrAl₃ ending in Al, Zr at 0.5 Å, Al at 1.0 Å, Zr at 1.4 Å, which ranks 0.12 J/m² behind: electron barrier 0.63 eV, hole barrier 2.53 eV, dipole +1.66 eV and work of separation 0.97 J/m², with a bare work function of 4.25 eV for ZrAl₃ and Zr–S nearest across (its joined cell's furthest atom, of Rb, moved 0.89 Å)", "in the same DFT with ZrAl₃ ending in Al, Al at 0.5 Å, Al at 1.0 Å, Zr at 1.5 Å, which ranks 0.24 J/m² behind: electron barrier 0.54 eV, hole barrier 2.62 eV, dipole +2.23 eV and work of separation 0.80 J/m², with a bare work function of 4.73 eV for ZrAl₃ and Al–S nearest across (its joined cell's furthest atom, of S, moved 0.52 Å)"], "bonding": "shortest distance across 2.43 Å (Al–S, the film's atom first); contacts within 1.17 times their covalent radii and 0.7 Å of both atoms' shortest: Al–S 2.8 per nm² at 2.43–2.44 Å, Zr–S 2.8 per nm² at 2.74 Å, Al–Er 2.8 per nm² at 3.06 Å, Al–Rb 2.8 per nm² at 3.62–3.63 Å, Zr–Rb 2.8 per nm² at 4.17–4.18 Å", "structure": {"cell_A": [[3.999, 0.0, 0.0], [0.0, 17.8, 0.0], [0.0, 0.0, 44.8]], "symbols": "S Rb Er S S Rb Er S S Rb Er S S Rb Er S S Rb Er S S Rb Er S S Rb Er S S Rb Er S S Rb Er S S Rb Er S S Rb Er S S Rb Er S S Rb Er S S Rb Er S Al Al Al Zr Al Zr Al Al Al Al Al Zr Al Zr Al Al Al Al Al Zr Al Zr Al Al Al Al Al Zr Al Zr Al Al Al Al Al Zr Al Zr Al Al Al Al Al Zr Al Zr Al Al", "substrate_atoms": 56, "positions_from_the_learned_potential_A": [[2.0, 0.62, 6.72], [0.01, 6.87, 6.67], [4.0, 2.35, 7.16], [2.0, 4.27, 7.15], [0.0, 2.45, 9.8], [2.0, 8.73, 9.9], [2.0, 4.36, 9.91], [4.0, 6.2, 10.12], [2.0, 4.31, 12.7], [4.0, 1.71, 12.93], [4.0, 6.16, 12.93], [2.0, 8.01, 13.15], [0.0, 6.11, 15.66], [2.0, 3.51, 15.89], [2.0, 7.96, 15.89], [4.0, 0.91, 16.12], [2.0, 7.91, 18.62], [4.0, 5.31, 18.85], [4.0, 0.86, 18.85], [2.0, 2.7, 19.08], [3.93, 0.82, 21.64], [1.96, 7.15, 21.87], [1.89, 2.67, 21.8], [3.86, 4.56, 22.05], [1.69, 2.65, 24.6], [3.92, 0.09, 24.91], [3.65, 4.57, 24.78], [1.63, 6.35, 25.14], [2.0, 9.52, 6.72], [0.01, 15.77, 6.67], [4.0, 11.25, 7.16], [2.0, 13.17, 7.15], [0.0, 11.35, 9.8], [2.0, 17.63, 9.9], [2.0, 13.26, 9.91], [4.0, 15.1, 10.12], [2.0, 13.21, 12.7], [4.0, 10.61, 12.93], [4.0, 15.06, 12.93], [2.0, 16.91, 13.15], [0.0, 15.01, 15.66], [2.0, 12.41, 15.89], [2.0, 16.86, 15.89], [4.0, 9.81, 16.12], [2.0, 16.81, 18.62], [4.0, 14.21, 18.85], [4.0, 9.76, 18.85], [2.0, 11.6, 19.08], [0.07, 9.72, 21.64], [2.04, 16.06, 21.88], [2.11, 11.58, 21.8], [0.14, 13.46, 22.05], [2.32, 11.55, 24.6], [0.12, 9.0, 24.91], [0.35, 13.47, 24.78], [2.37, 15.26, 25.15], [1.01, 5.75, 38.13], [3.0, 3.68, 37.55], [1.01, 1.7, 37.04], [3.01, 17.26, 36.69], [3.01, 6.34, 36.27], [1.01, 4.33, 35.6], [3.01, 2.13, 35.16], [1.01, 17.8, 34.74], [1.01, 6.82, 34.25], [3.01, 4.71, 33.71], [1.01, 2.59, 33.23], [3.01, 0.36, 32.73], [3.02, 7.3, 32.24], [1.04, 5.31, 31.84], [3.05, 3.05, 31.33], [1.02, 0.91, 30.77], [1.04, 7.73, 30.24], [3.08, 5.74, 29.85], [1.09, 3.52, 29.55], [3.06, 1.32, 28.82], [3.04, 8.17, 28.32], [1.15, 6.09, 27.78], [3.18, 4.02, 27.78], [1.18, 2.56, 26.98], [3.01, 14.65, 38.13], [1.01, 12.58, 37.55], [3.01, 10.6, 37.04], [1.01, 8.36, 36.69], [1.01, 15.24, 36.27], [3.01, 13.23, 35.6], [1.01, 11.03, 35.16], [3.01, 8.9, 34.74], [3.01, 15.72, 34.25], [1.01, 13.61, 33.71], [3.01, 11.49, 33.23], [1.01, 9.26, 32.73], [0.99, 16.2, 32.24], [2.98, 14.2, 31.84], [0.97, 11.95, 31.33], [2.99, 9.81, 30.77], [2.97, 16.63, 30.24], [0.94, 14.63, 29.85], [2.92, 12.42, 29.55], [0.96, 10.22, 28.82], [0.97, 17.07, 28.33], [2.86, 14.99, 27.78], [0.84, 12.91, 27.78], [2.83, 11.45, 26.98]], "relaxed_positions_A": [[2.0, 0.62, 6.72], [0.01, 6.87, 6.67], [4.0, 2.35, 7.16], [2.0, 4.27, 7.15], [0.0, 2.45, 9.8], [2.0, 8.73, 9.9], [2.0, 4.36, 9.91], [4.0, 6.2, 10.12], [2.0, 4.31, 12.7], [4.0, 1.71, 12.93], [4.0, 6.16, 12.93], [2.0, 8.01, 13.15], [0.0, 6.11, 15.66], [2.0, 3.51, 15.89], [2.0, 7.96, 15.89], [4.0, 0.91, 16.12], [2.0, 7.91, 18.62], [4.0, 5.31, 18.85], [4.0, 0.86, 18.85], [2.0, 2.7, 19.08], [3.92, 0.84, 21.59], [1.96, 7.15, 21.87], [1.87, 2.68, 21.78], [3.85, 4.52, 22.03], [1.68, 2.62, 24.53], [3.94, 0.06, 24.89], [3.63, 4.56, 24.76], [1.61, 6.31, 25.04], [2.0, 9.52, 6.72], [0.01, 15.77, 6.67], [4.0, 11.25, 7.16], [2.0, 13.17, 7.15], [0.0, 11.35, 9.8], [2.0, 17.63, 9.9], [2.0, 13.26, 9.91], [4.0, 15.1, 10.12], [2.0, 13.21, 12.7], [4.0, 10.61, 12.93], [4.0, 15.06, 12.93], [2.0, 16.91, 13.15], [0.0, 15.01, 15.66], [2.0, 12.41, 15.89], [2.0, 16.86, 15.89], [4.0, 9.81, 16.12], [2.0, 16.81, 18.62], [4.0, 14.21, 18.85], [4.0, 9.76, 18.85], [2.0, 11.6, 19.08], [0.09, 9.74, 21.59], [2.04, 16.05, 21.87], [2.13, 11.58, 21.78], [0.16, 13.42, 22.03], [2.32, 11.52, 24.53], [0.08, 8.97, 24.89], [0.37, 13.46, 24.76], [2.4, 15.21, 25.04], [1.01, 5.75, 38.11], [3.0, 3.68, 37.53], [1.01, 1.71, 37.01], [3.0, 17.26, 36.67], [3.0, 6.34, 36.24], [1.01, 4.33, 35.57], [3.0, 2.14, 35.13], [1.0, 17.8, 34.72], [1.01, 6.83, 34.22], [3.01, 4.71, 33.68], [1.01, 2.59, 33.21], [3.01, 0.37, 32.7], [3.02, 7.3, 32.22], [1.03, 5.3, 31.78], [3.05, 3.04, 31.3], [1.02, 0.9, 30.74], [1.04, 7.73, 30.21], [3.07, 5.75, 29.82], [1.08, 3.5, 29.51], [3.06, 1.32, 28.78], [3.05, 8.15, 28.28], [1.16, 6.08, 27.73], [3.18, 4.04, 27.74], [1.19, 2.62, 26.91], [3.01, 14.65, 38.11], [1.0, 12.58, 37.53], [3.01, 10.61, 37.01], [1.0, 8.36, 36.67], [1.01, 15.24, 36.24], [3.01, 13.23, 35.57], [1.0, 11.04, 35.13], [3.0, 8.9, 34.72], [3.01, 15.73, 34.22], [1.01, 13.61, 33.68], [3.01, 11.49, 33.21], [1.01, 9.27, 32.7], [0.99, 16.2, 32.22], [2.98, 14.2, 31.78], [0.97, 11.94, 31.3], [2.99, 9.79, 30.74], [2.97, 16.63, 30.21], [0.94, 14.65, 29.82], [2.93, 12.4, 29.51], [0.96, 10.22, 28.78], [0.97, 17.05, 28.28], [2.86, 14.98, 27.73], [0.84, 12.94, 27.74], [2.82, 11.52, 26.91]], "largest_force_eV_per_A": 0.023}, "run_times": ["structure search with the learned potential PET-MAD and D3 (104 atoms): 228 s on 16 vCPUs (AMD EPYC).", "r²SCAN+rVV10 potentials and edges of a bulk crystal in our DFT code (4 atoms): 11 s on 16 vCPUs (Intel Xeon).", "HSE06 band edges of a bulk crystal in our DFT code (4 atoms): 19 s on 16 vCPUs (AMD EPYC).", "r²SCAN+rVV10 relaxation of a slab in our DFT code, 7 runs (48 to 104 atoms): 52 to 569 s each on 16 vCPUs (Intel Xeon).", "r²SCAN+rVV10 single point of a slab in our DFT code, 7 runs (48 to 104 atoms): 30 to 266 s each on 16 vCPUs (Intel Xeon)."]}